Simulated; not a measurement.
{"series": "Clusters of 4 Pd atoms", "what_changes": "the substrate", "about": "These values are gathered from the members' own records, and the series may have further members that aren't given here. A pair of members is compared in the methods that have both. The methods disagree on it if two put it in opposite orders, each by more than any stated margin, and it's otherwise too close to tell if one is within that margin. Signs are counted likewise. A percentage is null where the mean size is within the margin. Agreement between methods doesn't show that they're right.", "quantities": [{"quantity": "heaped less flat, for the whole cluster (positive if flat is lower), in eV", "methods_and_checks": ["Slab DFT in our DFT code, on the lowest flat and heaped clusters that a search with learned potentials and DFT found. Each semilocal method relaxed those, and any hybrid's or VASP's values are single points. A positive binding is a gain. One that breaks or much stretches a bond of the slab counts as reacted, and is used only where no other was found, or where most clusters react. A cluster is heaped if an atom sits on top of others, or stands over 1.2 Å above one and clearly further from the slab, so an upright one counts. Any other is called flat, and can be tilted, puckered or even three-dimensional. Either may be a saddle. This method missed our own marks against measurements. In r²SCAN+rVV10, dimers' binding on metals had a median error of 47% (0.09 eV; always guessing the measured median gives 34%), too strong in 6 of 14, with the right sign in 10 of 11 changes over 0.1 eV. Lone atoms' binding, nearly all on metals, had a median error of 26% (0.53 eV; always guessing the measured median gives 15%), too strong in 21 of 26, with the right sign in 48 of 62 changes over 0.1 eV. Whether the flat cluster of six is the lower gave the observed wetting in 50 of 59 pairs, and wrongly said 'wets' in 9 and 'does not wet' in 0, while guessing that metals alone are wetted gets 50. No nitride, silica or passivated face was among these. The search can miss a form's lowest cluster, and the slab, its mesh or a sheet's cell can be too small. A search of twice the effort from another seed, on 25 random pairs whose surface mostly stays intact, ended over 0.1 eV lower for 8 of 129 structures and as much higher for 1 (by at most 1.2 eV, or 11% of that one's binding against free atoms). It found 6 forms that the first hadn't, and missed 3. With a denser mesh (and a metal one layer thicker) or a wider sheet, the binding per atom of 12 clusters of four against free atoms moved by at most 0.09 eV (2%). Heaped less flat moved by at most 0.11 eV (10% of its mean size), but for one case whose new search missed the lowest heap, by 2.0 eV."], "members": [{"member": "Ag(111)", "note": "A reacted structure lies 0.3 eV lower in r²SCAN+rVV10. Its own record lists doubts.", "r²SCAN+rVV10": 1.14, "RPBE": 0.74, "PBEsol": 1.0}, {"member": "Al(111)", "note": "A reacted structure lies 0.7 eV lower in r²SCAN+rVV10. Its own record lists doubts.", "r²SCAN+rVV10": 1.81, "RPBE": 1.63, "PBEsol": 1.81}, {"member": "Co(0001)", "note": "Its own record lists doubts.", "RPBE": 1.04, "r²SCAN+rVV10": 1.49}, {"member": "Cu(111)", "note": "Its own record lists doubts.", "r²SCAN+rVV10": 1.54, "RPBE": 1.1, "PBEsol": 1.4}, {"member": "Ir(111)", "note": "Its own record lists doubts.", "r²SCAN+rVV10": 1.57, "RPBE": 1.18, "PBEsol": 1.48}, {"member": "Mo(110)", "note": "Its own record lists doubts.", "r²SCAN+rVV10": 2.04, "RPBE": 1.81, "PBEsol": 1.99}, {"member": "Pt(111)", "note": "Its own record lists doubts.", "r²SCAN+rVV10": 1.24, "RPBE": 0.86, "PBEsol": 1.15}, {"member": "Rh(111)", "note": "Its own record lists doubts.", "PBEsol": 1.33, "r²SCAN+rVV10": 1.4, "RPBE": 1.02}, {"member": "Ru(0001)", "note": "Its own record lists doubts.", "r²SCAN+rVV10": 1.65, "RPBE": 1.31, "PBEsol": 1.61}, {"member": "Ru(0001), with a quarter layer of O in hcp hollows (2×2)", "note": "A reacted structure lies 0.3 eV lower in r²SCAN+rVV10. Its own record lists doubts.", "r²SCAN+rVV10": 1.04, "RPBE": 0.66, "PBEsol": 0.9}, {"member": "TiN(111), with a full layer of O in the places of the next N", "note": "Its own record lists doubts.", "r²SCAN+rVV10": -1.08, "RPBE": -1.24, "PBEsol": -1.06}, {"member": "W(110)", "note": "Its own record lists doubts.", "r²SCAN+rVV10": 2.25, "RPBE": 1.98, "PBEsol": 2.17}, {"member": "W(110), with half a layer of O in threefold hollows (2×1)", "note": "A reacted structure lies 1.7 eV lower in r²SCAN+rVV10. Its own record lists doubts.", "r²SCAN+rVV10": 1.63, "RPBE": 1.13, "PBEsol": 1.56}, {"member": "a free monolayer of MoS₂, with one top S in 16 missing", "note": "Its flat form's atoms differ in height by 1.6 Å, so that form isn't a level layer. Its own record lists doubts.", "r²SCAN+rVV10": 0.61, "PBEsol": 0.54, "rev-vdW-DF2": 0.57, "HSE06+D3(BJ)": 1.07}, {"member": "bare AlN(10-10)", "note": "Its own record lists doubts.", "r²SCAN+rVV10": 0.16, "PBEsol": 0.06, "rev-vdW-DF2": 0.2, "HSE06+D3(BJ)": 0.37}, {"member": "bare CoSi₂(111), ending in a Si–Co–Si trilayer", "note": "Its own record lists doubts.", "r²SCAN+rVV10": 3.46, "RPBE": 2.56}, {"member": "bare GaN(10-10)", "note": "Its own record lists doubts.", "r²SCAN+rVV10": 0.21, "PBEsol": 0.08, "rev-vdW-DF2": 0.25, "HSE06+D3(BJ)": 0.36}, {"member": "bare NiAl(110)", "note": "Its own record lists doubts.", "r²SCAN+rVV10": 1.72, "RPBE": 1.46}, {"member": "bare RuAl(110)", "note": "Its own record lists doubts.", "PBEsol": 1.63, "r²SCAN+rVV10": 1.62, "RPBE": 1.39}, {"member": "bare RuO₂(110)", "note": "Its own record lists doubts.", "PBEsol": 0.55, "r²SCAN+rVV10": 0.37, "RPBE": 0.11}, {"member": "bare Si(100), with buckled dimers (p(2×2))", "note": "Its flat form's atoms differ in height by 1.0 Å, so that form isn't a level layer. Its heaped form reaches 1.2 Å deeper than the flat one, into the surface or a hollow of it, and so isn't a mound on top. Its own record lists doubts.", "r²SCAN+rVV10": 1.04, "PBEsol": 0.8, "rev-vdW-DF2": 0.65, "HSE06+D3(BJ)": 0.86}, {"member": "bare TaC(100)", "note": "Its own record lists doubts.", "r²SCAN+rVV10": 0.62, "RPBE": 0.34, "PBEsol": 0.7}, {"member": "bare TiC(100)", "note": "Its own record lists doubts.", "r²SCAN+rVV10": 1.21, "RPBE": 0.91, "PBEsol": 1.13}, {"member": "bare TiN(100)", "note": "Its own record lists doubts.", "r²SCAN+rVV10": -0.26, "RPBE": -0.38, "PBEsol": -0.47}, {"member": "bare TiN(111), ending in Ti", "note": "Its own record lists doubts.", "PBEsol": 2.42, "r²SCAN+rVV10": 2.47, "RPBE": 2.24}, {"member": "bare WC(0001), ending in W", "note": "Its own record lists doubts.", "r²SCAN+rVV10": 2.09, "RPBE": 1.76, "PBEsol": 2.0}, {"member": "bare ZrN(100)", "note": "Its flat form's atoms differ in height by 1.2 Å, so that form isn't a level layer. Its own record lists doubts.", "r²SCAN+rVV10": -0.19}, {"member": "bare cubic TaN(100), distorted", "note": "In r²SCAN+rVV10 and RPBE its lone adatom is another, from a wider search. Its own record lists doubts.", "PBEsol": 0.42, "r²SCAN+rVV10": 0.53, "RPBE": 0.45}, {"member": "bare monoclinic HfO₂(-111)", "note": "Its own record lists doubts.", "r²SCAN+rVV10": -0.48, "PBEsol": -0.44, "rev-vdW-DF2": -0.45, "HSE06+D3(BJ)": -0.37}, {"member": "bare rutile TiO₂(110)", "note": "Its own record lists doubts.", "r²SCAN+rVV10": 0.06, "PBEsol": 0.08, "rev-vdW-DF2": 0.08, "HSE06+D3(BJ)": -0.15}, {"member": "bare tetragonal W₂N(001), of the β-Mo₂N type", "note": "Its own record lists doubts.", "PBEsol": 2.59}, {"member": "bare wurtzite ZnO(10-10)", "note": "Its flat form's atoms differ in height by 1.4 Å, so that form isn't a level layer. Its own record lists doubts.", "r²SCAN+rVV10": -0.29, "PBEsol": -0.18, "rev-vdW-DF2": -0.13, "HSE06+D3(BJ)": -0.21}, {"member": "bare α-Al₂O₃(0001)", "note": "Its flat form's atoms differ in height by 1.4 Å, so that form isn't a level layer. Its own record lists doubts.", "r²SCAN+rVV10": 0.28, "PBEsol": 0.48, "rev-vdW-DF2": 0.44, "HSE06+D3(BJ)": 0.26}, {"member": "bare β-Mo₂N(001)", "note": "Its own record lists doubts.", "PBEsol": 2.1, "r²SCAN+rVV10": 2.12, "RPBE": 1.91}, {"member": "bare θ-TaN(0001), ending in Ta", "note": "Its own record lists doubts.", "PBEsol": 2.67, "r²SCAN+rVV10": 2.84, "RPBE": 2.5}, {"member": "graphene", "note": "Its own record lists doubts.", "r²SCAN+rVV10": -0.83, "PBEsol": -0.68, "rev-vdW-DF2": -0.76}, {"member": "hydroxylated monoclinic HfO₂(-111), with 2.3 terminal OH and 2.3 bridging OH per nm²", "note": "Its own record lists doubts.", "r²SCAN+rVV10": -0.56, "PBEsol": -0.5, "rev-vdW-DF2": -0.49, "HSE06+D3(BJ)": -0.57}, {"member": "monolayer 1T-HfS₂", "note": "Its own record lists doubts.", "r²SCAN+rVV10": 1.31, "PBEsol": 1.64, "rev-vdW-DF2": 1.23, "HSE06+D3(BJ)": 1.53}, {"member": "monolayer 1T-PtSe₂", "note": "Its own record lists doubts.", "r²SCAN+rVV10": 0.29, "PBEsol": 0.3, "rev-vdW-DF2": 0.22, "HSE06+D3(BJ)": 0.48, "r²SCAN+rVV10 in VASP": 0.29}, {"member": "monolayer 1T-SnS₂", "note": "Its flat form's atoms differ in height by 1.1 Å, so that form isn't a level layer. A reacted structure lies 1.3 eV lower in r²SCAN+rVV10. Its own record lists doubts.", "r²SCAN+rVV10": 1.22, "PBEsol": 1.46, "HSE06+D3(BJ)": 1.46}, {"member": "monolayer MoSe₂", "note": "Its own record lists doubts.", "r²SCAN+rVV10": -0.09, "PBEsol": -0.1, "rev-vdW-DF2": -0.15, "HSE06+D3(BJ)": 0.17}, {"member": "monolayer MoS₂", "note": "Its own record lists doubts.", "r²SCAN+rVV10": 0.06, "PBEsol": 0.1, "rev-vdW-DF2": -0.01, "HSE06+D3(BJ)": 0.29}, {"member": "monolayer MoTe₂", "note": "A reacted structure lies 0.9 eV lower in r²SCAN+rVV10. Its own record lists doubts.", "r²SCAN+rVV10": -0.04, "PBEsol": 0.02, "rev-vdW-DF2": -0.08, "HSE06+D3(BJ)": 0.28}, {"member": "monolayer WSe₂", "note": "Its own record lists doubts.", "r²SCAN+rVV10": -0.19, "PBEsol": 0.1, "rev-vdW-DF2": -0.24, "HSE06+D3(BJ)": 0.2}, {"member": "monolayer h-BN", "note": "Its own record lists doubts.", "r²SCAN+rVV10": -1.46, "PBEsol": -1.49, "rev-vdW-DF2": -1.36, "HSE06+D3(BJ)": -1.36, "r²SCAN+rVV10 in VASP": -1.48}, {"member": "α-cristobalite SiO₂(101) with 2.4 OSiMe₃ and 2.4 OH per nm²", "note": "Its flat form's atoms differ in height by 1.7 Å, so that form isn't a level layer. Its own record lists doubts.", "r²SCAN+rVV10": -0.35, "PBEsol": -0.3, "rev-vdW-DF2": -0.38, "HSE06+D3(BJ)": -0.4}, {"member": "α-cristobalite SiO₂(101) with 4.9 single silanols per nm²", "note": "Its flat form's atoms differ in height by 1.7 Å, so that form isn't a level layer. Its own record lists doubts.", "r²SCAN+rVV10": -1.53, "PBEsol": -1.49, "rev-vdW-DF2": -1.57, "HSE06+D3(BJ)": -1.52}, {"member": "β-Si₃N₄(10-10) with 4.5 NH₂ and 4.5 NH per nm²", "note": "Its flat form's atoms differ in height by 1.0 Å, so that form isn't a level layer. Its own record lists doubts.", "r²SCAN+rVV10": -0.21, "PBEsol": -0.13, "rev-vdW-DF2": -0.07, "HSE06+D3(BJ)": -0.25}], "agreement": {"margin": 0.05, "PBEsol against r²SCAN+rVV10": {"on_each_member's_sign": {"agree": 41, "disagree": 1, "too_close_to_tell": 1}, "on_each_pair's_order": {"agree": 855, "disagree": 11, "too_close_to_tell": 37}, "mean_difference": -0.00488, "mean_absolute_difference_as_percent_of_the_mean_size": 9.7, "mean_absolute_difference_in_changes_between_members_as_percent_of_their_mean_size": 11.3}, "RPBE against r²SCAN+rVV10": {"on_each_member's_sign": {"agree": 25, "disagree": 0}, "on_each_pair's_order": {"agree": 287, "disagree": 1, "too_close_to_tell": 12}, "mean_difference": -0.322, "mean_absolute_difference_as_percent_of_the_mean_size": 20.5, "mean_absolute_difference_in_changes_between_members_as_percent_of_their_mean_size": 15.7}, "rev-vdW-DF2 against r²SCAN+rVV10": {"on_each_member's_sign": {"agree": 18, "disagree": 0, "too_close_to_tell": 2}, "on_each_pair's_order": {"agree": 177, "disagree": 2, "too_close_to_tell": 11}, "mean_difference": -0.002, "mean_absolute_difference_as_percent_of_the_mean_size": 16.9, "mean_absolute_difference_in_changes_between_members_as_percent_of_their_mean_size": 16.0}, "HSE06+D3(BJ) against r²SCAN+rVV10": {"on_each_member's_sign": {"agree": 16, "disagree": 3, "too_close_to_tell": 1}, "on_each_pair's_order": {"agree": 173, "disagree": 6, "too_close_to_tell": 11}, "mean_difference": 0.123, "mean_absolute_difference_as_percent_of_the_mean_size": 33.3, "mean_absolute_difference_in_changes_between_members_as_percent_of_their_mean_size": 25.4}, "r²SCAN+rVV10 in VASP against r²SCAN+rVV10": {"on_each_member's_sign": {"agree": 2, "disagree": 0}, "on_each_pair's_order": {"agree": 1, "disagree": 0}, "mean_difference": -0.01, "mean_absolute_difference_as_percent_of_the_mean_size": 1.1, "mean_absolute_difference_in_changes_between_members_as_percent_of_their_mean_size": 1.1}}}, {"quantity": "binding per atom, against lone adatoms, in eV", "methods_and_checks": ["Slab DFT in our DFT code, on the lowest flat and heaped clusters that a search with learned potentials and DFT found. Each semilocal method relaxed those, and any hybrid's or VASP's values are single points. A positive binding is a gain. One that breaks or much stretches a bond of the slab counts as reacted, and is used only where no other was found, or where most clusters react. A cluster is heaped if an atom sits on top of others, or stands over 1.2 Å above one and clearly further from the slab, so an upright one counts. Any other is called flat, and can be tilted, puckered or even three-dimensional. Either may be a saddle. This method missed our own marks against measurements. In r²SCAN+rVV10, dimers' binding on metals had a median error of 47% (0.09 eV; always guessing the measured median gives 34%), too strong in 6 of 14, with the right sign in 10 of 11 changes over 0.1 eV. Lone atoms' binding, nearly all on metals, had a median error of 26% (0.53 eV; always guessing the measured median gives 15%), too strong in 21 of 26, with the right sign in 48 of 62 changes over 0.1 eV. Whether the flat cluster of six is the lower gave the observed wetting in 50 of 59 pairs, and wrongly said 'wets' in 9 and 'does not wet' in 0, while guessing that metals alone are wetted gets 50. No nitride, silica or passivated face was among these. The search can miss a form's lowest cluster, and the slab, its mesh or a sheet's cell can be too small. A search of twice the effort from another seed, on 25 random pairs whose surface mostly stays intact, ended over 0.1 eV lower for 8 of 129 structures and as much higher for 1 (by at most 1.2 eV, or 11% of that one's binding against free atoms). It found 6 forms that the first hadn't, and missed 3. With a denser mesh (and a metal one layer thicker) or a wider sheet, the binding per atom of 12 clusters of four against free atoms moved by at most 0.09 eV (2%). Heaped less flat moved by at most 0.11 eV (10% of its mean size), but for one case whose new search missed the lowest heap, by 2.0 eV."], "members": [{"member": "Ag(111)", "note": "A reacted structure lies 0.3 eV lower in r²SCAN+rVV10. Its own record lists doubts.", "r²SCAN+rVV10": 0.48, "RPBE": 0.35, "PBEsol": 0.52}, {"member": "Al(111)", "note": "A reacted structure lies 0.7 eV lower in r²SCAN+rVV10. Its own record lists doubts.", "r²SCAN+rVV10": 0.19, "RPBE": 0.08, "PBEsol": 0.2}, {"member": "Co(0001)", "note": "Its own record lists doubts.", "RPBE": 0.17, "r²SCAN+rVV10": 0.28}, {"member": "Cu(100)", "note": "Its own record lists doubts.", "r²SCAN+rVV10": 0.24, "RPBE": 0.15, "PBEsol": 0.27}, {"member": "Cu(111)", "note": "Its own record lists doubts.", "r²SCAN+rVV10": 0.38, "RPBE": 0.26, "PBEsol": 0.41}, {"member": "Ir(111)", "note": "Its own record lists doubts.", "r²SCAN+rVV10": 0.23, "RPBE": 0.13, "PBEsol": 0.26}, {"member": "Mo(110)", "note": "Its own record lists doubts.", "r²SCAN+rVV10": 0.12, "RPBE": 0.05, "PBEsol": 0.14}, {"member": "Pt(111)", "note": "Its own record lists doubts.", "r²SCAN+rVV10": 0.19, "RPBE": 0.11, "PBEsol": 0.25}, {"member": "Rh(111)", "note": "Its own record lists doubts.", "PBEsol": 0.35, "r²SCAN+rVV10": 0.33, "RPBE": 0.22}, {"member": "Ru(0001)", "note": "Its own record lists doubts.", "r²SCAN+rVV10": 0.26, "RPBE": 0.16, "PBEsol": 0.28}, {"member": "Ru(0001), with a quarter layer of O in hcp hollows (2×2)", "note": "A reacted structure lies 0.3 eV lower in r²SCAN+rVV10. Its own record lists doubts.", "r²SCAN+rVV10": 0.18, "RPBE": 0.05, "PBEsol": 0.21}, {"member": "Si(111), with one CH₃ on each top Si atom", "note": "Its flat form's atoms differ in height by 1.9 Å, so that form isn't a level layer. The cluster that the energies use lies wholly beneath the slab's top layer, so they say nothing of how the metal binds to this surface or wets it. A cluster on top may be only metastable, and bindings can't be compared between metals here. Its own record lists doubts.", "r²SCAN+rVV10": 0.32, "PBEsol": 0.27, "HSE06+D3(BJ)": 0.32}, {"member": "Ta(110)", "note": "Its own record lists doubts.", "r²SCAN+rVV10": 0.04, "RPBE": -0.01, "PBEsol": 0.07}, {"member": "Ti(0001)", "note": "Its own record lists doubts.", "PBEsol": 0.03, "r²SCAN+rVV10": 0.23, "RPBE": 0.04}, {"member": "TiN(111), with a full layer of F in the places of the next N", "note": "A reacted structure lies 0.7 eV lower in r²SCAN+rVV10. Its own record lists doubts.", "r²SCAN+rVV10": 1.0, "PBEsol": 1.02}, {"member": "TiN(111), with a full layer of NH in the places of the next N", "note": "Its own record lists doubts.", "r²SCAN+rVV10": 0.92, "RPBE": 1.03, "PBEsol": 0.89}, {"member": "TiN(111), with a full layer of O in the places of the next N", "note": "Its own record lists doubts.", "r²SCAN+rVV10": 0.73, "RPBE": 0.77, "PBEsol": 0.7}, {"member": "W(110)", "note": "Its own record lists doubts.", "r²SCAN+rVV10": 0.11, "RPBE": 0.03, "PBEsol": 0.12}, {"member": "W(110), with half a layer of O in threefold hollows (2×1)", "note": "A reacted structure lies 1.7 eV lower in r²SCAN+rVV10. Its own record lists doubts.", "r²SCAN+rVV10": -0.27, "RPBE": -0.35, "PBEsol": -0.25}, {"member": "a free monolayer of MoS₂, with one top S in 16 missing", "note": "The lone adatom sits in the cell's one vacancy, so a binding against lone adatoms or smaller clusters sets one cluster on one vacancy against parts that each have their own. It's far weaker than the binding of an atom that arrives over the perfect sheet, and a negative value doesn't mean that the atoms repel. Its flat form's atoms differ in height by 1.6 Å, so that form isn't a level layer. Its own record lists doubts.", "r²SCAN+rVV10": -1.2, "PBEsol": -1.12, "rev-vdW-DF2": -1.17, "HSE06+D3(BJ)": -1.34}, {"member": "bare AlN(10-10)", "note": "Its own record lists doubts.", "r²SCAN+rVV10": 0.41, "PBEsol": 0.4, "rev-vdW-DF2": 0.33, "HSE06+D3(BJ)": 0.27}, {"member": "bare CoSi₂(111), ending in a Si–Co–Si trilayer", "note": "Its own record lists doubts.", "r²SCAN+rVV10": -0.47, "RPBE": -0.37}, {"member": "bare GaN(10-10)", "note": "Its own record lists doubts.", "r²SCAN+rVV10": 0.43, "PBEsol": 0.44, "rev-vdW-DF2": 0.35, "HSE06+D3(BJ)": 0.32}, {"member": "bare NiAl(110)", "note": "Its own record lists doubts.", "r²SCAN+rVV10": 0.14, "RPBE": 0.09}, {"member": "bare RuAl(110)", "note": "Its own record lists doubts.", "PBEsol": 0.15, "r²SCAN+rVV10": 0.09, "RPBE": 0.05}, {"member": "bare RuO₂(110)", "note": "Its own record lists doubts.", "PBEsol": 0.82, "r²SCAN+rVV10": 0.7, "RPBE": 0.51}, {"member": "bare Si(100), with buckled dimers (p(2×2))", "note": "In r²SCAN+rVV10 the lone adatom has sunk into the surface, while 2 of the 4 atoms of the cluster that the energies use lie over 1.5 Å higher. So its bindings against lone adatoms include the cost of bringing those up, and don't say how atoms bind when they meet on top of the surface. Its flat form's atoms differ in height by 1.0 Å, so that form isn't a level layer. Its heaped form reaches 1.2 Å deeper than the flat one, into the surface or a hollow of it, and so isn't a mound on top. Its own record lists doubts.", "r²SCAN+rVV10": 0.24, "PBEsol": 0.05, "rev-vdW-DF2": 0.2, "HSE06+D3(BJ)": 0.1}, {"member": "bare TaC(100)", "note": "Its own record lists doubts.", "r²SCAN+rVV10": 0.5, "RPBE": 0.35, "PBEsol": 0.51}, {"member": "bare TiC(100)", "note": "Its own record lists doubts.", "r²SCAN+rVV10": 0.39, "RPBE": 0.28, "PBEsol": 0.43}, {"member": "bare TiN(100)", "note": "Its own record lists doubts.", "r²SCAN+rVV10": 0.65, "RPBE": 0.55, "PBEsol": 0.69}, {"member": "bare TiN(111), ending in Ti", "note": "Its own record lists doubts.", "PBEsol": 0.18, "r²SCAN+rVV10": 0.15, "RPBE": 0.1}, {"member": "bare WC(0001), ending in W", "note": "Its own record lists doubts.", "r²SCAN+rVV10": 0.11, "RPBE": 0.02, "PBEsol": 0.12}, {"member": "bare ZrN(100)", "note": "Its flat form's atoms differ in height by 1.2 Å, so that form isn't a level layer. Its own record lists doubts.", "r²SCAN+rVV10": 0.42, "RPBE": 0.41, "PBEsol": 0.55}, {"member": "bare cubic TaN(100), distorted", "note": "In r²SCAN+rVV10 and RPBE its lone adatom is another, from a wider search. Its own record lists doubts.", "PBEsol": 0.49, "r²SCAN+rVV10": 0.5, "RPBE": 0.31}, {"member": "bare monoclinic HfO₂(-111)", "note": "Its own record lists doubts.", "r²SCAN+rVV10": 0.63, "PBEsol": 0.65, "rev-vdW-DF2": 0.6, "HSE06+D3(BJ)": 0.49}, {"member": "bare rutile TiO₂(110)", "note": "Its own record lists doubts.", "r²SCAN+rVV10": 0.85, "PBEsol": 0.95, "rev-vdW-DF2": 0.83, "HSE06+D3(BJ)": 0.61}, {"member": "bare tetragonal W₂N(001), of the β-Mo₂N type", "note": "Its own record lists doubts.", "PBEsol": -0.13}, {"member": "bare wurtzite ZnO(10-10)", "note": "Its flat form's atoms differ in height by 1.4 Å, so that form isn't a level layer. Its own record lists doubts.", "r²SCAN+rVV10": 0.81, "PBEsol": 0.88, "rev-vdW-DF2": 0.71, "HSE06+D3(BJ)": 0.63}, {"member": "bare α-Al₂O₃(0001)", "note": "Its flat form's atoms differ in height by 1.4 Å, so that form isn't a level layer. Its own record lists doubts.", "r²SCAN+rVV10": 0.95, "PBEsol": 1.08, "rev-vdW-DF2": 0.91, "HSE06+D3(BJ)": 0.65}, {"member": "bare β-Mo₂N(001)", "note": "Its own record lists doubts.", "PBEsol": -0.06, "r²SCAN+rVV10": -0.03, "RPBE": -0.13}, {"member": "bare β-Si₃N₄(0001)", "note": "Its own record lists doubts.", "r²SCAN+rVV10": -0.04, "PBEsol": -0.18, "rev-vdW-DF2": -0.09, "HSE06+D3(BJ)": 0.07}, {"member": "bare θ-TaN(0001), ending in Ta", "note": "Its own record lists doubts.", "PBEsol": 0.04, "r²SCAN+rVV10": 0.06, "RPBE": -0.04}, {"member": "graphene", "note": "Its own record lists doubts.", "r²SCAN+rVV10": 0.8, "PBEsol": 0.8, "rev-vdW-DF2": 0.73}, {"member": "hydroxylated monoclinic HfO₂(-111), with 2.3 terminal OH and 2.3 bridging OH per nm²", "note": "Its own record lists doubts.", "r²SCAN+rVV10": 0.12, "PBEsol": 0.08, "rev-vdW-DF2": 0.1, "HSE06+D3(BJ)": 0.06}, {"member": "hydroxylated α-Al₂O₃(0001), with 15.3 bridging OH per nm²", "note": "Its own record lists doubts.", "r²SCAN+rVV10": 1.07, "PBEsol": 1.08, "rev-vdW-DF2": 0.94, "HSE06+D3(BJ)": 0.8}, {"member": "monolayer 1T-HfS₂", "note": "Its own record lists doubts.", "r²SCAN+rVV10": -0.26, "PBEsol": -0.35, "rev-vdW-DF2": -0.27, "HSE06+D3(BJ)": -0.28}, {"member": "monolayer 1T-PtSe₂", "note": "Its own record lists doubts.", "r²SCAN+rVV10": 0.31, "PBEsol": 0.3, "rev-vdW-DF2": 0.27, "HSE06+D3(BJ)": 0.25}, {"member": "monolayer 1T-SnS₂", "note": "Its flat form's atoms differ in height by 1.1 Å, so that form isn't a level layer. A reacted structure lies 1.3 eV lower in r²SCAN+rVV10. Its own record lists doubts.", "r²SCAN+rVV10": -0.27, "PBEsol": -0.28, "HSE06+D3(BJ)": -0.34}, {"member": "monolayer MoSe₂", "note": "Its own record lists doubts.", "r²SCAN+rVV10": 0.25, "PBEsol": 0.24, "rev-vdW-DF2": 0.26, "HSE06+D3(BJ)": 0.15}, {"member": "monolayer MoS₂", "note": "Its own record lists doubts.", "r²SCAN+rVV10": 0.22, "PBEsol": 0.22, "rev-vdW-DF2": 0.21, "HSE06+D3(BJ)": 0.19}, {"member": "monolayer MoTe₂", "note": "A reacted structure lies 0.9 eV lower in r²SCAN+rVV10. Its own record lists doubts.", "r²SCAN+rVV10": 0.16, "PBEsol": 0.16, "rev-vdW-DF2": 0.18, "HSE06+D3(BJ)": 0.1}, {"member": "monolayer WSe₂", "note": "Its own record lists doubts.", "r²SCAN+rVV10": 0.34, "PBEsol": 0.25, "rev-vdW-DF2": 0.35, "HSE06+D3(BJ)": 0.17}, {"member": "monolayer h-BN", "note": "Its own record lists doubts.", "r²SCAN+rVV10": 1.05, "PBEsol": 1.01, "rev-vdW-DF2": 0.95, "HSE06+D3(BJ)": 0.77}, {"member": "α-cristobalite SiO₂(101) with 2.4 OSiMe₃ and 2.4 OH per nm²", "note": "Its flat form's atoms differ in height by 1.7 Å, so that form isn't a level layer. Its own record lists doubts.", "r²SCAN+rVV10": 0.59, "PBEsol": 0.39, "rev-vdW-DF2": 0.56, "HSE06+D3(BJ)": 0.46}, {"member": "α-cristobalite SiO₂(101) with 4.9 F per nm²", "note": "Its own record lists doubts.", "r²SCAN+rVV10": 1.18, "PBEsol": 1.15, "rev-vdW-DF2": 1.24, "HSE06+D3(BJ)": 1.12}, {"member": "α-cristobalite SiO₂(101) with 4.9 single silanols per nm²", "note": "Its flat form's atoms differ in height by 1.7 Å, so that form isn't a level layer. Its own record lists doubts.", "r²SCAN+rVV10": 0.86, "PBEsol": 0.66, "rev-vdW-DF2": 0.85, "HSE06+D3(BJ)": 0.76}, {"member": "β-Si₃N₄(10-10) with 4.5 NH₂ and 4.5 NH per nm²", "note": "Its flat form's atoms differ in height by 1.0 Å, so that form isn't a level layer. Its own record lists doubts.", "r²SCAN+rVV10": 0.81, "PBEsol": 0.59, "rev-vdW-DF2": 0.71, "HSE06+D3(BJ)": 0.57}, {"member": "θ-TaN(0001), with a full layer of NH in the places of the next N", "note": "Its own record lists doubts.", "PBEsol": 1.06, "r²SCAN+rVV10": 1.01, "RPBE": 1.2}], "agreement": {"margin": 0.04, "PBEsol against r²SCAN+rVV10": {"on_each_member's_sign": {"agree": 49, "disagree": 0, "too_close_to_tell": 5}, "on_each_pair's_order": {"agree": 1256, "disagree": 33, "too_close_to_tell": 142}, "mean_difference": -0.00685, "mean_absolute_difference_as_percent_of_the_mean_size": 11.9, "mean_absolute_difference_in_changes_between_members_as_percent_of_their_mean_size": 18.1}, "RPBE against r²SCAN+rVV10": {"on_each_member's_sign": {"agree": 25, "disagree": 0, "too_close_to_tell": 6}, "on_each_pair's_order": {"agree": 395, "disagree": 5, "too_close_to_tell": 65}, "mean_difference": -0.0739, "mean_absolute_difference_as_percent_of_the_mean_size": 30.5, "mean_absolute_difference_in_changes_between_members_as_percent_of_their_mean_size": 25.5}, "HSE06+D3(BJ) against r²SCAN+rVV10": {"on_each_member's_sign": {"agree": 23, "disagree": 0, "too_close_to_tell": 1}, "on_each_pair's_order": {"agree": 246, "disagree": 2, "too_close_to_tell": 28}, "mean_difference": -0.122, "mean_absolute_difference_as_percent_of_the_mean_size": 23.6, "mean_absolute_difference_in_changes_between_members_as_percent_of_their_mean_size": 19.1}, "rev-vdW-DF2 against r²SCAN+rVV10": {"on_each_member's_sign": {"agree": 22, "disagree": 0, "too_close_to_tell": 1}, "on_each_pair's_order": {"agree": 232, "disagree": 0, "too_close_to_tell": 21}, "mean_difference": -0.0361, "mean_absolute_difference_as_percent_of_the_mean_size": 8.0, "mean_absolute_difference_in_changes_between_members_as_percent_of_their_mean_size": 9.7}}}, {"quantity": "energy per atom over the bulk metal, in eV", "methods_and_checks": ["Slab DFT in our DFT code, on the lowest flat and heaped clusters that a search with learned potentials and DFT found. Each semilocal method relaxed those, and any hybrid's or VASP's values are single points. A positive binding is a gain. One that breaks or much stretches a bond of the slab counts as reacted, and is used only where no other was found, or where most clusters react. A cluster is heaped if an atom sits on top of others, or stands over 1.2 Å above one and clearly further from the slab, so an upright one counts. Any other is called flat, and can be tilted, puckered or even three-dimensional. Either may be a saddle. This method missed our own marks against measurements. In r²SCAN+rVV10, dimers' binding on metals had a median error of 47% (0.09 eV; always guessing the measured median gives 34%), too strong in 6 of 14, with the right sign in 10 of 11 changes over 0.1 eV. Lone atoms' binding, nearly all on metals, had a median error of 26% (0.53 eV; always guessing the measured median gives 15%), too strong in 21 of 26, with the right sign in 48 of 62 changes over 0.1 eV. Whether the flat cluster of six is the lower gave the observed wetting in 50 of 59 pairs, and wrongly said 'wets' in 9 and 'does not wet' in 0, while guessing that metals alone are wetted gets 50. No nitride, silica or passivated face was among these. The search can miss a form's lowest cluster, and the slab, its mesh or a sheet's cell can be too small. A search of twice the effort from another seed, on 25 random pairs whose surface mostly stays intact, ended over 0.1 eV lower for 8 of 129 structures and as much higher for 1 (by at most 1.2 eV, or 11% of that one's binding against free atoms). It found 6 forms that the first hadn't, and missed 3. With a denser mesh (and a metal one layer thicker) or a wider sheet, the binding per atom of 12 clusters of four against free atoms moved by at most 0.09 eV (2%). Heaped less flat moved by at most 0.11 eV (10% of its mean size), but for one case whose new search missed the lowest heap, by 2.0 eV."], "members": [{"member": "Ag(111)", "note": "A reacted structure lies 0.3 eV lower in r²SCAN+rVV10. Its own record lists doubts.", "r²SCAN+rVV10": 0.89, "RPBE": 0.67, "PBEsol": 0.95}, {"member": "Al(111)", "note": "A reacted structure lies 0.7 eV lower in r²SCAN+rVV10. Its own record lists doubts.", "r²SCAN+rVV10": -0.34, "RPBE": -0.69, "PBEsol": -0.43}, {"member": "Co(0001)", "note": "Its own record lists doubts.", "RPBE": 0.09, "r²SCAN+rVV10": 0.26}, {"member": "Cu(100)", "note": "Its own record lists doubts.", "r²SCAN+rVV10": 0.21, "RPBE": 0.07, "PBEsol": 0.26}, {"member": "Cu(111)", "note": "Its own record lists doubts.", "r²SCAN+rVV10": 0.51, "RPBE": 0.31, "PBEsol": 0.56}, {"member": "Ir(111)", "note": "Its own record lists doubts.", "r²SCAN+rVV10": 0.2, "RPBE": 0.03, "PBEsol": 0.22}, {"member": "Mo(110)", "note": "Its own record lists doubts.", "r²SCAN+rVV10": -0.49, "RPBE": -0.72, "PBEsol": -0.51}, {"member": "Pt(111)", "note": "Its own record lists doubts.", "r²SCAN+rVV10": 0.47, "RPBE": 0.3, "PBEsol": 0.53}, {"member": "Rh(111)", "note": "Its own record lists doubts.", "PBEsol": 0.37, "r²SCAN+rVV10": 0.4, "RPBE": 0.18}, {"member": "Ru(0001)", "note": "Its own record lists doubts.", "r²SCAN+rVV10": 0.07, "RPBE": -0.13, "PBEsol": 0.05}, {"member": "Ru(0001), with a quarter layer of O in hcp hollows (2×2)", "note": "A reacted structure lies 0.3 eV lower in r²SCAN+rVV10. Its own record lists doubts.", "r²SCAN+rVV10": 0.56, "RPBE": 0.41, "PBEsol": 0.57}, {"member": "Si(111), with one CH₃ on each top Si atom", "note": "Its flat form's atoms differ in height by 1.9 Å, so that form isn't a level layer. The cluster that the energies use lies wholly beneath the slab's top layer, so they say nothing of how the metal binds to this surface or wets it. A cluster on top may be only metastable, and bindings can't be compared between metals here. Its own record lists doubts.", "r²SCAN+rVV10": 0.58, "PBEsol": 0.23}, {"member": "Ta(110)", "note": "Its own record lists doubts.", "r²SCAN+rVV10": -1.07, "RPBE": -1.27, "PBEsol": -1.0}, {"member": "Ti(0001)", "note": "Its own record lists doubts.", "PBEsol": -1.02, "r²SCAN+rVV10": -0.78, "RPBE": -1.18}, {"member": "TiN(111), with a full layer of F in the places of the next N", "note": "A reacted structure lies 0.7 eV lower in r²SCAN+rVV10. Its own record lists doubts.", "r²SCAN+rVV10": 2.33, "RPBE": 1.66, "PBEsol": 2.44}, {"member": "TiN(111), with a full layer of NH in the places of the next N", "note": "Its own record lists doubts.", "r²SCAN+rVV10": 2.02, "RPBE": 1.54, "PBEsol": 1.97}, {"member": "TiN(111), with a full layer of O in the places of the next N", "note": "Its own record lists doubts.", "r²SCAN+rVV10": 1.89, "RPBE": 1.47, "PBEsol": 1.97}, {"member": "W(110)", "note": "Its own record lists doubts.", "r²SCAN+rVV10": -0.7, "RPBE": -0.91, "PBEsol": -0.71}, {"member": "W(110), with half a layer of O in threefold hollows (2×1)", "note": "A reacted structure lies 1.7 eV lower in r²SCAN+rVV10. Its own record lists doubts.", "r²SCAN+rVV10": 0.49, "RPBE": 0.38, "PBEsol": 0.5}, {"member": "a free monolayer of MoS₂, with one top S in 16 missing", "note": "Its flat form's atoms differ in height by 1.6 Å, so that form isn't a level layer. Its own record lists doubts.", "r²SCAN+rVV10": 1.08, "PBEsol": 0.99, "rev-vdW-DF2": 0.99}, {"member": "bare AlN(10-10)", "note": "Its own record lists doubts.", "r²SCAN+rVV10": 0.98, "PBEsol": 0.98, "rev-vdW-DF2": 0.86}, {"member": "bare CoSi₂(111), ending in a Si–Co–Si trilayer", "note": "Its own record lists doubts.", "r²SCAN+rVV10": -0.52, "RPBE": -0.68}, {"member": "bare GaN(10-10)", "note": "Its own record lists doubts.", "r²SCAN+rVV10": 1.06, "PBEsol": 1.13, "rev-vdW-DF2": 0.96}, {"member": "bare NiAl(110)", "note": "Its own record lists doubts.", "r²SCAN+rVV10": 0.08, "RPBE": -0.18}, {"member": "bare RuAl(110)", "note": "Its own record lists doubts.", "PBEsol": 0.0, "r²SCAN+rVV10": 0.04, "RPBE": -0.22}, {"member": "bare RuO₂(110)", "note": "Its own record lists doubts.", "PBEsol": 1.12, "r²SCAN+rVV10": 1.13, "RPBE": 0.96}, {"member": "bare Si(100), with buckled dimers (p(2×2))", "note": "Its flat form's atoms differ in height by 1.0 Å, so that form isn't a level layer. Its heaped form reaches 1.2 Å deeper than the flat one, into the surface or a hollow of it, and so isn't a mound on top. Its own record lists doubts.", "r²SCAN+rVV10": -0.14, "PBEsol": -0.22, "rev-vdW-DF2": -0.07}, {"member": "bare TaC(100)", "note": "Its own record lists doubts.", "r²SCAN+rVV10": 0.32, "RPBE": 0.11, "PBEsol": 0.22}, {"member": "bare TiC(100)", "note": "Its own record lists doubts.", "r²SCAN+rVV10": 0.52, "RPBE": 0.26, "PBEsol": 0.43}, {"member": "bare TiN(100)", "note": "Its own record lists doubts.", "r²SCAN+rVV10": 0.96, "RPBE": 0.69, "PBEsol": 0.93}, {"member": "bare TiN(111), ending in Ti", "note": "Its own record lists doubts.", "PBEsol": -0.77, "r²SCAN+rVV10": -0.72, "RPBE": -1.0}, {"member": "bare WC(0001), ending in W", "note": "Its own record lists doubts.", "r²SCAN+rVV10": -0.53, "RPBE": -0.72, "PBEsol": -0.58}, {"member": "bare ZrN(100)", "note": "Its flat form's atoms differ in height by 1.2 Å, so that form isn't a level layer. Its own record lists doubts.", "r²SCAN+rVV10": 0.55, "RPBE": 0.32, "PBEsol": 0.56}, {"member": "bare cubic TaN(100), distorted", "note": "In r²SCAN+rVV10 and RPBE its lone adatom is another, from a wider search. Its own record lists doubts.", "PBEsol": 0.6, "r²SCAN+rVV10": 0.61, "RPBE": 0.38}, {"member": "bare monoclinic HfO₂(-111)", "note": "Its own record lists doubts.", "r²SCAN+rVV10": 1.43, "PBEsol": 1.49, "rev-vdW-DF2": 1.38}, {"member": "bare rutile TiO₂(110)", "note": "Its own record lists doubts.", "r²SCAN+rVV10": 1.58, "PBEsol": 1.64, "rev-vdW-DF2": 1.52}, {"member": "bare tetragonal W₂N(001), of the β-Mo₂N type", "note": "Its own record lists doubts.", "PBEsol": -0.27}, {"member": "bare wurtzite ZnO(10-10)", "note": "Its flat form's atoms differ in height by 1.4 Å, so that form isn't a level layer. Its own record lists doubts.", "r²SCAN+rVV10": 1.41, "PBEsol": 1.5, "rev-vdW-DF2": 1.35}, {"member": "bare α-Al₂O₃(0001)", "note": "Its flat form's atoms differ in height by 1.4 Å, so that form isn't a level layer. Its own record lists doubts.", "r²SCAN+rVV10": 1.65, "PBEsol": 1.66, "rev-vdW-DF2": 1.5}, {"member": "bare β-Mo₂N(001)", "note": "Its own record lists doubts.", "PBEsol": 0.04, "r²SCAN+rVV10": 0.08, "RPBE": -0.11}, {"member": "bare β-Si₃N₄(0001)", "note": "Its own record lists doubts.", "r²SCAN+rVV10": 0.14, "PBEsol": 0.1, "rev-vdW-DF2": 0.06}, {"member": "bare θ-TaN(0001), ending in Ta", "note": "Its own record lists doubts.", "PBEsol": -1.02, "r²SCAN+rVV10": -1.01, "RPBE": -1.21}, {"member": "graphene", "note": "Its own record lists doubts.", "r²SCAN+rVV10": 2.13, "PBEsol": 2.1, "rev-vdW-DF2": 1.97}, {"member": "hydroxylated monoclinic HfO₂(-111), with 2.3 terminal OH and 2.3 bridging OH per nm²", "note": "Its own record lists doubts.", "r²SCAN+rVV10": 1.59, "PBEsol": 1.68, "rev-vdW-DF2": 1.55}, {"member": "hydroxylated α-Al₂O₃(0001), with 15.3 bridging OH per nm²", "note": "Its own record lists doubts.", "r²SCAN+rVV10": 1.99, "PBEsol": 2.03, "rev-vdW-DF2": 1.87}, {"member": "monolayer 1T-HfS₂", "note": "Its own record lists doubts.", "r²SCAN+rVV10": 1.03, "PBEsol": 0.76, "rev-vdW-DF2": 0.9}, {"member": "monolayer 1T-PtSe₂", "note": "Its own record lists doubts.", "r²SCAN+rVV10": 1.41, "PBEsol": 1.3, "rev-vdW-DF2": 1.29}, {"member": "monolayer 1T-SnS₂", "note": "Its flat form's atoms differ in height by 1.1 Å, so that form isn't a level layer. A reacted structure lies 1.3 eV lower in r²SCAN+rVV10. Its own record lists doubts.", "r²SCAN+rVV10": 1.12, "PBEsol": 0.84}, {"member": "monolayer MoSe₂", "note": "Its own record lists doubts.", "r²SCAN+rVV10": 1.71, "PBEsol": 1.61, "rev-vdW-DF2": 1.59}, {"member": "monolayer MoS₂", "note": "Its own record lists doubts.", "r²SCAN+rVV10": 1.57, "PBEsol": 1.45, "rev-vdW-DF2": 1.48}, {"member": "monolayer MoTe₂", "note": "A reacted structure lies 0.9 eV lower in r²SCAN+rVV10. Its own record lists doubts.", "r²SCAN+rVV10": 1.42, "PBEsol": 1.33, "rev-vdW-DF2": 1.32}, {"member": "monolayer WSe₂", "note": "Its own record lists doubts.", "r²SCAN+rVV10": 1.84, "PBEsol": 1.81, "rev-vdW-DF2": 1.71}, {"member": "monolayer h-BN", "note": "Its own record lists doubts.", "r²SCAN+rVV10": 2.1, "PBEsol": 2.08, "rev-vdW-DF2": 1.95}, {"member": "α-cristobalite SiO₂(101) with 2.4 OSiMe₃ and 2.4 OH per nm²", "note": "Its flat form's atoms differ in height by 1.7 Å, so that form isn't a level layer. Its own record lists doubts.", "r²SCAN+rVV10": 1.96, "PBEsol": 2.03, "rev-vdW-DF2": 1.91}, {"member": "α-cristobalite SiO₂(101) with 4.9 F per nm²", "note": "Its own record lists doubts.", "r²SCAN+rVV10": 2.29, "PBEsol": 2.36, "rev-vdW-DF2": 2.18}, {"member": "α-cristobalite SiO₂(101) with 4.9 single silanols per nm²", "note": "Its flat form's atoms differ in height by 1.7 Å, so that form isn't a level layer. Its own record lists doubts.", "r²SCAN+rVV10": 2.12, "PBEsol": 2.18, "rev-vdW-DF2": 2.02}, {"member": "β-Si₃N₄(10-10) with 4.5 NH₂ and 4.5 NH per nm²", "note": "Its flat form's atoms differ in height by 1.0 Å, so that form isn't a level layer. Its own record lists doubts.", "r²SCAN+rVV10": 1.75, "PBEsol": 1.78, "rev-vdW-DF2": 1.64}, {"member": "θ-TaN(0001), with a full layer of NH in the places of the next N", "note": "Its own record lists doubts.", "PBEsol": 2.08, "r²SCAN+rVV10": 2.07, "RPBE": 1.55}], "agreement": {"margin": 0.04, "PBEsol against r²SCAN+rVV10": {"on_each_member's_sign": {"agree": 52, "disagree": 0, "too_close_to_tell": 2}, "on_each_pair's_order": {"agree": 1348, "disagree": 17, "too_close_to_tell": 66}, "mean_difference": -0.0243, "mean_absolute_difference_as_percent_of_the_mean_size": 6.4, "mean_absolute_difference_in_changes_between_members_as_percent_of_their_mean_size": 9.2}, "RPBE against r²SCAN+rVV10": {"on_each_member's_sign": {"agree": 27, "disagree": 3, "too_close_to_tell": 2}, "on_each_pair's_order": {"agree": 461, "disagree": 1, "too_close_to_tell": 34}, "mean_difference": -0.254, "mean_absolute_difference_as_percent_of_the_mean_size": 35.7, "mean_absolute_difference_in_changes_between_members_as_percent_of_their_mean_size": 12.3}, "rev-vdW-DF2 against r²SCAN+rVV10": {"on_each_member's_sign": {"agree": 23, "disagree": 0}, "on_each_pair's_order": {"agree": 231, "disagree": 1, "too_close_to_tell": 21}, "mean_difference": -0.0943, "mean_absolute_difference_as_percent_of_the_mean_size": 6.7, "mean_absolute_difference_in_changes_between_members_as_percent_of_their_mean_size": 7.9}}}]}